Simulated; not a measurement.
{"formula": "Rb3BAsP", "space_group": "Cc", "property": "band gap", "method": {"name": "HSE06, without phonons or spin–orbit coupling, but for the values that name the coupling", "program": "dft", "known_error": "In our tests on 150 semiconductors to which it gave 1 to 4 eV, HSE06 missed the measured gap by 0.3 eV on average, and was up to about 1 eV too narrow in ionic ones."}, "notes": ["HSE06's band edges were sought on its k-mesh, at points where the ground state's bands lie at or near their edges, and where its own levels pointed to a narrower gap. So a place that symmetry doesn't fix is usually taken from those bands, and is only rough.", "Coordinates of k are in the reciprocal axes of the conventional cell."], "structure": {"cell": {"a": 9.588, "b": 9.258, "c": 9.513, "beta": 111.01}, "sites": [["Rb", "4a", 0, 0.0511, 0], ["Rb", "4a", 0.0873, 0.4477, 0.033], ["Rb", "4a", 0.2934, 0.1527, 0.7688], ["B", "4a", 0.2994, 0.217, 0.2625], ["As", "4a", 0.1719, 0.2195, 0.3729], ["P", "4a", 0.4201, 0.2208, 0.1598]], "relaxed_in": "r²SCAN+rVV10", "starting_structure": "a guess, made by putting other elements into another crystal's structure, and relaxing or resizing it with learned potentials"}, "values": {"band_gap_eV": 2.28, "gap_type": "indirect", "valence_top_at": "zone-boundary point k = (0, 1, 0)", "conduction_bottom_at": "Γ", "least_direct_gap_eV": 2.48, "least_direct_gap_at": "near k = (0.58, 0, −0.46)", "band_gap_with_spin_orbit_eV": 2.25}, "ground_state": {"method": "r²SCAN+rVV10", "program": "dft", "energy_above_hull_meV_per_atom": 0, "band_gap_eV": 1.93, "magnetic_order": "none"}, "notes_on_the_results": {"notes": ["The gap with spin–orbit coupling is HSE06's, less the 0.03 eV that the coupling takes from the gap in r²SCAN on this structure."]}, "run_times": {"this_property": ["HSE06 single point with band energies (12 atoms, 30 k-points, bands at 7 k-points): 36 s on 16 vCPUs (Intel Xeon).", "r²SCAN single point, 2 runs (12 atoms): 17 s (30 k-points) and 34 s (96 k-points) on 4 vCPUs (Intel Xeon).", "r²SCAN single point with band energies (12 atoms, 30 k-points, bands at 72 k-points): 22 s on 16 vCPUs (Intel Xeon).", "r²SCAN single point with band energies, 2 runs (12 atoms, 30 k-points): 28 s (bands at 15 k-points) and 37 s (bands at 30 k-points) on 4 vCPUs (Intel Xeon).", "r²SCAN+SOC single point with band energies (12 atoms, 30 k-points, with a search for the band edges over many further k-points): 84 s on 16 vCPUs (Intel Xeon).", "Together these used 46 vCPU-minutes.", "Of these, the runs added for a study of the band edges with spin–orbit coupling (methods run: r²SCAN, r²SCAN+SOC) used 36 vCPU-minutes.", "A calculation may also rest on runs that weren't added for it."]}}